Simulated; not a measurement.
{"property": "local vibrational modes of a defect", "host": "silicon", "formula": "Si", "defect": "B on a site of Si paired with a vacancy of Si", "symbol": "B_Si–v_Si", "charge": "+1", "space_group_of_the_host": "Fd-3m", "series": ["Local modes of B on a site of Si paired with another defect, in silicon", "Local modes of B_Si–v_Si in silicon, by charge", "Local modes of B_Si–v_Si(+1) across hosts"], "method": "Every value is calculated by DFT, and not measured, in the plane-wave PAW program VASP 6.6.1, and is in the meta-GGA r²SCAN unless it's under another method's name. The cell has 216 sites, on the lattice of r²SCAN in our DFT code, with one mean-value k-point, a cutoff of 500 eV and the PAW files B_GW and Si. Its charge has a uniform background, and its forces no correction for that. Each run began with a rough one in PBEsol, from neutral atoms, whose mismatch in charge can set off a BRMIX warning there. The form and spin that it starts from were the lowest at this charge in HSE06, in a search of many sites, shapes and spins in our DFT code, on an earlier build, in which this charge is stable for some Fermi levels. That leaves out states whose carrier spreads into the host's bands. Such a search misses a lower form in about 4% of cases. r²SCAN relaxed that start, and moved the light atom (B#1) by ±0.02 Å along three axes. The other force constants began as the perfect supercell's in r²SCAN, with guessed springs for new bonds. Those that a local mode needs were then calculated, by further moves along it, until at least 95% of it lay along calculated moves. That analysis is by our own code. To compare methods, r²SCAN, the screened hybrid HSE06 and the GGAs PBEsol and RPBE were each set to relax the defect in a cell of 64 sites with one k-point, and to move it there along the highest of those modes, up to three (only the highest of a degenerate set), allowing for a small change in their shape. All keep that one lattice. Each method's own would change its values. There is no dispersion term, spin–orbit coupling, temperature or zero-point expansion of the lattice.", "lab_check": "For modes of heavier atoms, r²SCAN passed a check against 45 measured lines in semiconductors, with none in an oxide. It found no mode for one. Its harmonic values of the rest were 2.0% off on average and 9% at worst, and its changes between defects in one host were 8% off, with the right sign in 269 of the 270 that were over 3%. HSE06 was about 2% off, and PBEsol and RPBE 3 to 4% too low. Over both H and heavier atoms, 45 isotope shifts were 4.6% off. Most of the measured lines were read in abstracts, reviews and tables, and no mode in a gap of the host's bands was among them.", "known_error": "In four defects in silicon, a 2×2×2 k-mesh changed the local modes in this cell by at most 1.3%. But it changed the two of H beside Pt by 6% and 25%, and H beside Ag didn't converge on it, so a defect with a deep level and a soft bond can be much further off. Harder PAW files at 950 eV changed 115 defects' modes by 0.5% on average and 7% at most. Moving every atom changed three defects' by at most 0.2%. A mode near a band's edge can count as local in one cell and not in another, and one can be missed if it's weakly localised, above all in a gap, or if it lies mostly on a displaced neighbour. Under 1,000 cm⁻¹ HSE06's values, which come from its forces, are now and then rough. ", "definitions": "A local mode here lies outside the perfect crystal's phonon bands (over 1% above their top, or in a gap and 2.5% clear of them), and has at least 30% of its kinetic energy on the light atoms and their neighbours. The defect's other atoms may have modes of their own, which are given apart, and only where they were calculated and lie over 2% above the bands. The point group is that of the atoms within about 3 Å of the defect, to 0.05 Å. Modes that it makes degenerate are given as one, at their mean, since the cell's shape and its k-points can split them, and can lower the point group too. Wavenumbers are harmonic unless they're called anharmonic, and are for each element's commonest isotope. Whether a mode shows in infrared absorption or Raman scattering isn't calculated. A light atom's force constants and own wavenumbers are with every other atom held, along its three principal axes, and aren't lines of a spectrum. Its quartiles are those of the wavenumbers among which its kinetic energy along that axis is shared once all atoms move. Inside the host's bands these are rough, since they rest mostly on the perfect crystal's force constants, and are no sharp lines. A small v is a vacancy.", "structure_in_r²SCAN": {"shape": "One B lies 0.55 Å from a 4-fold site of Si, with 3 Si at 2.04 Å. A 4-fold site of Si is empty, 2.91 Å from the B.", "point_group": "C3v", "atoms_Å": {"B#1": "0.000 0.000 0.000", "Si#2": "0.951 -1.526 -0.955", "Si#3": "-1.526 0.951 -0.955", "Si#4": "0.954 0.954 1.526"}, "largest_force_left_eV/Å": 0.003}, "electrons_in_r²SCAN": {"net_spin_μB": 0, "least_gap_within_one_spin_at_the_k_point_eV": 0.62, "energies_of_other_net_spins_above_it_unrelaxed_with_64_sites_and_one_k_point_eV": {"2 μB": 0.9}}, "top_of_the_host's_phonon_bands_in_r²SCAN": "519 cm⁻¹, from the force constants of a perfect cell of 216 sites.", "local_modes": [{"r²SCAN_wavenumber_cm⁻¹": 692, "degeneracy": 2, "split_in_this_cell_into_cm⁻¹": [692, 691], "lies": "33% above the host's phonon bands", "shares_of_its_kinetic_energy": {"B#1": 0.78, "Si#2": 0.07, "Si#3": 0.07, "Si#4": 0.07}, "isotopes_in_r²SCAN": [{"change": "¹⁰B in place of ¹¹B at B#1", "wavenumber_cm⁻¹": 718, "shift_cm⁻¹": 26.4}], "by_method_with_64_sites_and_one_k_point_cm⁻¹": {"r²SCAN": 687, "HSE06": 697, "PBEsol": 691, "RPBE": 690}, "methods'_range_as_%_of_their_mean": 1.3}], "light_atoms_in_r²SCAN": [{"atom": "B#1", "neighbours_Å": {"Si#3": 2.036, "Si#2": 2.036, "Si#4": 2.037}, "principal_axes": [{"axis": "0.82 -0.43 0.39", "force_constant_eV/Å²": 15.8, "own_wavenumber_cm⁻¹": 624, "quartiles_cm⁻¹": [690, 690, 690]}, {"axis": "0.02 0.69 0.72", "force_constant_eV/Å²": 15.8, "own_wavenumber_cm⁻¹": 624, "quartiles_cm⁻¹": [690, 690, 690]}, {"axis": "0.58 0.58 -0.58", "force_constant_eV/Å²": 5.47, "own_wavenumber_cm⁻¹": 368, "quartiles_cm⁻¹": [330, 360, 410]}]}], "bonds_by_method_with_64_sites_and_one_k_point_Å": {"mean from B#1 to Si#3, Si#2 and Si#4": {"r²SCAN": 2.043, "HSE06": 2.046, "PBEsol": 2.034, "RPBE": 2.039}}, "host_crystal": {"primitive_cell_Å": ["0.0000 2.7221 -2.7221", "-2.7221 -2.7221 0.0000", "0.0000 2.7221 2.7221"], "supercell_matrices": {"216 sites": [[-3, -6, -3], [-3, 0, 3], [-3, 0, -3]], "64 sites": [[-2, -4, -2], [-2, 0, 2], [-2, 0, -2]]}}, "run_times": ["r²SCAN relaxation, force constants and local modes, in VASP, in the main cell (215 atoms): 2,936 s on 32 vCPUs (AMD EPYC).", "r²SCAN relaxation and displacements, in VASP, in the small cell (63 atoms): 251 s on 16 vCPUs (AMD EPYC).", "HSE06 relaxation and displacements, in VASP, in the small cell (63 atoms): 213 s on 16 vCPUs (AMD EPYC).", "PBEsol relaxation and displacements, in VASP, in the small cell (63 atoms): 54 s on 16 vCPUs (Intel Xeon).", "RPBE relaxation and displacements, in VASP, in the small cell (63 atoms): 56 s on 16 vCPUs (Intel Xeon).", "r²SCAN single point at another spin, in VASP, in the small cell (63 atoms): 47 s on 16 vCPUs (AMD EPYC)."]}